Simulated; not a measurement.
{"formula": "Y3Ga5SiO14", "space_group": "P3", "property": "infrared spectrum", "method": {"name": "r²SCAN, from the harmonic vibrations at Γ and the Born charges", "program": "dft", "known_error": "In our tests of r²SCAN on 200 measured infrared and Raman lines of 41 crystals, half of the frequencies were within 1.6% and nine in ten within 7%, soft ones worst, but no intensity was compared with a measurement."}, "notes": ["By symmetry, the optical modes are 22A + 22E, seen in both Raman and infrared spectra.", "Only a few kinds of bond are examined in naming a mode's motion, so it may also stretch others.", "The lines are at their harmonic, transverse frequencies. Stability away from Γ wasn't calculated. Intensities are areas, averaged over directions and for a mole of the formula as it's written. A relative one has the largest as 100. Brackets give the direction of the field that is absorbed. Only the main shares of the kinetic energy are given.", "The remaining notes are on the crystal's structure and ground state.", "The gap in r²SCAN is typically 20 to 30% too narrow, by our tests."], "caution": "Some of these results are doubtful; see the notes after them.", "values": {"infrared_active_lines": 44, "strongest_line_cm-1": 883, "its_intensity_km_per_mol": 1326, "total_intensity_km_per_mol": 16102, "highest_polar_longitudinal_frequency_cm-1": 969, "lines": [{"frequency_cm-1": 76, "symmetry": "A (∥ c)", "relative_intensity": 46, "raman_active": true, "kinetic_energy": "O 67%, Y 25%"}, {"frequency_cm-1": 86, "symmetry": "E (⊥ c)", "relative_intensity": 19, "raman_active": true, "kinetic_energy": "Ga 56%, O 24%, Y 17%"}, {"frequency_cm-1": 93, "symmetry": "E (⊥ c)", "relative_intensity": 51, "raman_active": true, "kinetic_energy": "Y 51%, O 32%, Ga 16%"}, {"frequency_cm-1": 95, "symmetry": "A (∥ c)", "relative_intensity": 1, "raman_active": true, "kinetic_energy": "O 62%, Ga 33%"}, {"frequency_cm-1": 126, "symmetry": "E (⊥ c)", "relative_intensity": 7, "raman_active": true, "kinetic_energy": "Y 40%, Ga 36%, O 23%"}, {"frequency_cm-1": 141, "symmetry": "A (∥ c)", "relative_intensity": 5, "raman_active": true, "kinetic_energy": "Y 59%, Ga 26%"}, {"frequency_cm-1": 143, "symmetry": "E (⊥ c)", "relative_intensity": 6, "raman_active": true, "kinetic_energy": "Ga 44%, Y 30%, O 22%"}, {"frequency_cm-1": 166, "symmetry": "A (∥ c)", "relative_intensity": 6, "raman_active": true, "kinetic_energy": "Ga 73%, O 16%"}, {"frequency_cm-1": 170, "symmetry": "A (∥ c)", "relative_intensity": 4, "raman_active": true, "kinetic_energy": "Y 59%, Ga 22%, O 18%"}, {"frequency_cm-1": 174, "symmetry": "E (⊥ c)", "relative_intensity": 19, "raman_active": true, "kinetic_energy": "O 42%, Y 34%, Ga 22%"}, {"frequency_cm-1": 199, "symmetry": "A (∥ c)", "relative_intensity": 1, "raman_active": true, "kinetic_energy": "Ga 44%, O 33%, Y 18%"}, {"frequency_cm-1": 206, "symmetry": "E (⊥ c)", "relative_intensity": 55, "raman_active": true, "kinetic_energy": "O 42%, Y 27%, Ga 25%"}, {"frequency_cm-1": 225, "symmetry": "E (⊥ c)", "relative_intensity": 12, "raman_active": true, "kinetic_energy": "O 39%, Ga 38%, Y 21%"}, {"frequency_cm-1": 231, "symmetry": "A (∥ c)", "relative_intensity": 0, "raman_active": true, "kinetic_energy": "O 44%, Ga 27%, Y 22%"}, {"frequency_cm-1": 234, "symmetry": "A (∥ c)", "relative_intensity": 2, "raman_active": true, "kinetic_energy": "Ga 45%, O 27%, Y 27%"}, {"frequency_cm-1": 251, "symmetry": "E (⊥ c)", "relative_intensity": 25, "raman_active": true, "kinetic_energy": "O 54%, Ga 33%"}, {"frequency_cm-1": 269, "symmetry": "E (⊥ c)", "relative_intensity": 59, "raman_active": true, "kinetic_energy": "O 54%, Ga 42%"}, {"frequency_cm-1": 283, "symmetry": "A (∥ c)", "relative_intensity": 7, "raman_active": true, "kinetic_energy": "O 83%"}, {"frequency_cm-1": 292, "symmetry": "E (⊥ c)", "relative_intensity": 15, "raman_active": true, "kinetic_energy": "Ga 55%, O 39%"}, {"frequency_cm-1": 300, "symmetry": "E (⊥ c)", "relative_intensity": 15, "raman_active": true, "kinetic_energy": "O 75%"}, {"frequency_cm-1": 319, "symmetry": "A (∥ c)", "relative_intensity": 2, "raman_active": true, "kinetic_energy": "Ga 58%, O 24%"}, {"frequency_cm-1": 336, "symmetry": "E (⊥ c)", "relative_intensity": 26, "raman_active": true, "kinetic_energy": "O 80%"}, {"frequency_cm-1": 340, "symmetry": "A (∥ c)", "relative_intensity": 46, "raman_active": true, "kinetic_energy": "O 41%, Ga 35%, Y 22%"}, {"frequency_cm-1": 357, "symmetry": "E (⊥ c)", "relative_intensity": 25, "raman_active": true, "kinetic_energy": "O 88%"}, {"frequency_cm-1": 361, "symmetry": "A (∥ c)", "relative_intensity": 2, "raman_active": true, "kinetic_energy": "O 75%, Ga 22%"}, {"frequency_cm-1": 384, "symmetry": "E (⊥ c)", "relative_intensity": 77, "raman_active": true, "kinetic_energy": "O 89%"}, {"frequency_cm-1": 434, "symmetry": "E (⊥ c)", "relative_intensity": 41, "raman_active": true, "kinetic_energy": "O 80%"}, {"frequency_cm-1": 465, "symmetry": "E (⊥ c)", "relative_intensity": 49, "raman_active": true, "kinetic_energy": "O 85%"}, {"frequency_cm-1": 490, "symmetry": "A (∥ c)", "relative_intensity": 7, "raman_active": true, "kinetic_energy": "O 95%"}, {"frequency_cm-1": 530, "symmetry": "E (⊥ c)", "relative_intensity": 36, "raman_active": true, "kinetic_energy": "O 87%"}, {"frequency_cm-1": 541, "symmetry": "A (∥ c)", "relative_intensity": 98, "raman_active": true, "kinetic_energy": "O 79%, Ga 20%"}, {"frequency_cm-1": 573, "symmetry": "E (⊥ c)", "relative_intensity": 10, "raman_active": true, "kinetic_energy": "O 85%"}, {"frequency_cm-1": 580, "symmetry": "A (∥ c)", "relative_intensity": 4, "raman_active": true, "kinetic_energy": "O 90%"}, {"frequency_cm-1": 587, "symmetry": "A (∥ c)", "relative_intensity": 8, "raman_active": true, "kinetic_energy": "O 88%"}, {"frequency_cm-1": 637, "symmetry": "E (⊥ c)", "relative_intensity": 88, "raman_active": true, "kinetic_energy": "O 91%"}, {"frequency_cm-1": 666, "symmetry": "A (∥ c)", "relative_intensity": 91, "raman_active": true, "kinetic_energy": "O 84%, Ga 16%"}, {"frequency_cm-1": 697, "symmetry": "A (∥ c)", "relative_intensity": 32, "raman_active": true, "kinetic_energy": "O 93%"}, {"frequency_cm-1": 703, "symmetry": "E (⊥ c)", "relative_intensity": 46, "raman_active": true, "kinetic_energy": "O 92%"}, {"frequency_cm-1": 734, "symmetry": "A (∥ c)", "relative_intensity": 0, "raman_active": true, "kinetic_energy": "O 96%"}, {"frequency_cm-1": 766, "symmetry": "E (⊥ c)", "relative_intensity": 16, "raman_active": true, "kinetic_energy": "O 90%"}, {"frequency_cm-1": 775, "symmetry": "A (∥ c)", "relative_intensity": 0, "raman_active": true, "kinetic_energy": "O 94%"}, {"frequency_cm-1": 839, "symmetry": "A (∥ c)", "relative_intensity": 3, "raman_active": true, "kinetic_energy": "O 98%", "motion": "stretches Si–O"}, {"frequency_cm-1": 883, "symmetry": "E (⊥ c)", "relative_intensity": 100, "raman_active": true, "kinetic_energy": "O 61%, Si 38%", "motion": "stretches Si–O"}, {"frequency_cm-1": 940, "symmetry": "A (∥ c)", "relative_intensity": 52, "raman_active": true, "kinetic_energy": "O 55%, Si 45%", "motion": "stretches Si–O"}]}, "structure": {"cell": {"a": 7.932, "c": 5.017}, "sites": [["Y", "3d", 0.3152, 0.072, 0], ["Ga", "1a", 0, 0, 0.4573], ["Ga", "1b", "1/3", "2/3", 0.9866], ["Ga", "3d", 0.0937, 0.6643, 0.4845], ["Si", "1c", "2/3", "1/3", 0.5403], ["O", "1a", 0, 0, 0.8141], ["O", "1c", "2/3", "1/3", 0.2181], ["O", "3d", 0.0203, 0.8107, 0.2717], ["O", "3d", 0.1075, 0.5119, 0.2258], ["O", "3d", 0.182, 0.4397, 0.7463], ["O", "3d", 0.4704, 0.3191, 0.6747]], "relaxed_in": "r²SCAN", "starting_structure": "a guess, made by putting other elements into another crystal's structure, and relaxing or resizing it with learned potentials"}, "ground_state": {"method": "r²SCAN", "program": "dft", "energy_above_hull_meV_per_atom": 56, "magnetic_order": "none"}, "notes_on_the_results": {"notes": ["The second strongest line, at 541 cm⁻¹, is 98% as strong as the strongest, so a small error could make them change places.", "The Born charges, as means over directions and each element's atoms, are 3.81 for Y, 2.99 for Ga, 3.08 for Si and −2.11 for O. A line's dipole needn't follow from the mean Born charges, since their principal values run from −2.76 to −1.46 for O."]}, "run_times": {"this_property": ["r²SCAN DFPT Γ-point phonons, permittivity and Born charges with their ground state (23 atoms, 36 k-points, further k-points of its own for the field's response): 88 s on 16 vCPUs (Intel Xeon)."]}}